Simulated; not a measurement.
{"material": "P6₃/mmc LiO(11-20) on F-43m ZnTe(110)", "family": "junctions of semiconductors and insulators", "design": {"substrate": "ZnTe", "film": "LiO", "fit": 1}, "method": "One abrupt interface between two stoichiometric slabs in vacuum, at 0 K, with the film strained to the substrate. Indices are on the axes of each space group's standard setting. Each crystal was relaxed beforehand in r²SCAN+rVV10 in VASP. The learned potential PET-MAD ranked its faces and endings, and with D3 chose the arrangement, and but for magnetic metals and some other magnets set the film's thinning and inner displacements and each slab's far face, which DFT holds as they are. r²SCAN+rVV10 in our DFT code (PAW, 480 eV, dipole correction) relaxed up to 6 Å on each side of the interface, and the same atoms of each slab alone, for up to three pairs of endings. The values are those of the pair with the highest work of separation less the cost of its two cuts, which is the potential's less what the bare slabs gain in DFT. Band edges are those of the unstrained bulk crystals in HSE06, plus any spin–orbit shift from r²SCAN in VASP, lined up by the atoms' potentials in each slab's middle, and followed to the interface along any field there.", "check_against_measurements": {"summary": "The valence offsets were compared with published measurements on 103 pairs, whatever face was measured, and the conduction offsets on 40, many of them derived from measured gaps. They were 0.91 and 0.93 eV off (root mean square). Half of the valence offsets were within 0.38 eV, but 19 missed by over 1 eV, and the worst by 3.9 eV. Sorted afterwards, those with a face that is said to be made neutral by a partly filled plane, or with a warning of a field, did no better than predicting no change, and those with a gap of over 6 eV were about 1.2 eV off. The work and the dipole are unchecked. About a fifth of the library was added after this comparison: most of its magnets, ordered alloys and semimetals, every crystal of over 24 atoms, and those with Pr, Nd or a noble gas.", "properties": {"valence offset": {"bar": "missed, with a mean error in a change of 0.92 eV, against a bar of 0.35 and 1.76 for predicting no change", "least_change_taken_as_resolved": "0.95 eV"}, "conduction offset": {"bar": "missed, with a mean error in a change of 0.70 eV, against a bar of 0.35 and 1.42 for predicting no change", "least_change_taken_as_resolved": "0.95 eV"}}}, "known_limit": "Our DFT code often warns that a k-mesh, which is shifted off Γ, lacks the crystal's symmetry. For 107 bulk crystals with that warning, the HSE06 gaps were within 0.1 eV of VASP's. Its effect on the slabs is untested.", "warnings": ["Nothing tests how far the two crystals would react in time, or whether this interface could be grown. Other faces, endings or oxygen contents can give very different values."], "substrate": {"formula": "ZnTe", "space_group": "F-43m", "lattice_lengths_A": [6.085, 6.085, 6.085], "face": "(110)", "cells_in_the_ending": 1, "outer_planes_before_relaxing": "ZnTe, ZnTe at 2.2 Å", "on_the_relaxed_bare_face": "each element's outermost atom lies at a depth of 0.0 Å for Te and 0.7 Å for Zn", "hse06_gap_eV": 2.03, "r2scan_rvv10_gap_without_spin_orbit_coupling_eV": 1.83, "spin_orbit_coupling_included": true, "bare_ionisation_energy_eV": 5.37, "bare_electron_affinity_eV": 3.34}, "film": {"formula": "LiO", "space_group": "P6_3/mmc", "lattice_lengths_A": [3.1, 3.1, 7.562], "face": "(11-20)", "cells_in_the_ending": 1, "outer_planes_before_relaxing": "Li₄O₄, Li₄O₄ at 1.6 Å", "on_the_relaxed_bare_face": "each element's outermost atom lies at a depth of 0.0 Å for Li and 0.1 Å for O", "note": "The lattice lengths are the unstrained crystal's, and the bare levels the strained film's.", "hse06_gap_eV": 4.36, "r2scan_rvv10_gap_without_spin_orbit_coupling_eV": 2.72, "spin_orbit_coupling_included": false, "bare_ionisation_energy_eV": 6.03, "bare_electron_affinity_eV": 1.67}, "fit": "2 cells of LiO(11-20) on 3 of ZnTe(110), with [0001] along [1-1-2], in 78.6 Å² and 230 atoms; the film is strained by −1.5% and −1.9% in the plane and +0.7% along its normal", "values": {"valence_offset_eV": -2.39, "conduction_offset_eV": -0.07, "work_of_separation_J_per_m2": 0.52, "shortest_distance_across_A": 2.05, "interface_dipole_eV": -1.73, "alignment": "between types I and II, as the two conduction edges are nearly level"}, "standard_errors": {}, "definitions": {"valence_offset_eV": "The film's valence edge less the substrate's.", "conduction_offset_eV": "The film's conduction edge less the substrate's.", "work_of_separation_J_per_m2": "The energy to part the interface into two relaxed slabs, with the film still strained.", "shortest_distance_across_A": "The shortest distance between an atom of the substrate and one of the film.", "interface_dipole_eV": "How far joining raises the film's levels against the substrate's, from where a common vacuum level puts them."}, "search": ["the learned potential PET-MAD, with D3's dispersion, relaxed 32 placings, and has a work of separation of 0.64 J/m² for this one", "ZnTe ends, before relaxing and in one cell of its face, in ZnTe, ZnTe at 2.2 Å", "LiO ends, before relaxing and in one cell of its face, in Li₄O₄, Li₄O₄ at 1.6 Å"], "other_endings": [], "bonding": "shortest distance across 2.05 Å (O–Zn, the film's atom first); contacts within 1.17 times their covalent radii and 0.7 Å of both atoms' shortest: O–Zn 3.8 per nm² at 2.05–2.11 Å, Li–Te 7.6 per nm² at 2.68–2.99 Å", "structure": {"cell_A": [[4.303, 6.085, 0.0], [-8.606, 6.085, 0.0], [0.0, 0.0, 50.4]], "symbols": "Zn Te Zn Te Zn Te Zn Te Zn Te Zn Te Zn Te Zn Te Zn Te Zn Te Zn Te Zn Te Zn Te Zn Te Zn Te Zn Te Zn Te Zn Te Zn Te Zn Te Zn Te Zn Te Zn Te Zn Te Zn Te Zn Te Zn Te Li Li Li Li O O O O Li Li Li Li O O O O Li Li Li Li O O O O Li Li Li Li O O O O Li Li Li Li O O O O Li Li Li Li O O O O Li Li Li Li O O O O Li Li Li Li O O O O Li Li Li Li O O O O Li Li Li Li O O O O Li Li Li Li O O O O Li Li Li Li O O O O Li Li Li Li O O O O Li Li Li Li O O O O Li Li Li Li O O O O Li Li Li Li O O O O Li Li Li Li O O O O Li Li Li Li O O O O Li Li Li Li O O O O Li Li Li Li O O O O Li Li Li Li O O O O Li Li Li Li O O O O", "substrate_atoms": 54, "positions_from_the_learned_potential_A": [[-4.31, 5.62, 8.27], [-2.15, 10.49, 7.55], [-2.15, 9.14, 9.81], [-4.31, 7.61, 9.91], [-4.3, 12.16, 12.06], [-2.15, 10.63, 12.01], [-2.15, 9.13, 14.18], [-4.3, 7.61, 14.18], [-4.3, 6.09, 16.33], [-2.15, 10.65, 16.33], [-2.15, 9.13, 18.48], [-4.3, 7.61, 18.48], [-4.32, 6.12, 20.69], [-6.45, 4.57, 20.58], [-2.2, 9.13, 22.71], [-4.29, 7.55, 22.9], [-4.35, 5.78, 24.98], [-2.29, 10.59, 24.83], [-4.31, 11.7, 8.27], [2.15, 4.4, 7.55], [2.15, 3.06, 9.81], [-0.0, 1.53, 9.91], [0.0, 6.07, 12.06], [2.15, 4.55, 12.01], [-6.45, 9.13, 14.18], [-0.0, 1.52, 14.18], [0.0, 0.0, 16.33], [2.15, 4.56, 16.33], [2.15, 3.04, 18.48], [-0.0, 1.52, 18.48], [-8.59, 6.09, 20.64], [2.17, 4.58, 20.61], [-6.36, 9.14, 22.76], [0.04, 1.63, 22.69], [0.0, 0.16, 24.81], [2.25, 4.6, 24.87], [-0.01, 5.62, 8.27], [-2.15, 4.4, 7.55], [-2.15, 3.06, 9.81], [-0.0, 7.61, 9.91], [-4.3, 6.07, 12.06], [-2.15, 4.55, 12.01], [-2.15, 3.04, 14.18], [0.0, 7.61, 14.18], [-0.0, 6.09, 16.33], [-2.15, 4.56, 16.33], [-2.15, 3.04, 18.48], [-0.0, 7.61, 18.48], [-0.0, 6.09, 20.67], [-2.17, 4.58, 20.6], [-2.2, 3.0, 22.68], [-0.05, 7.59, 22.84], [-0.03, 5.87, 24.86], [-2.17, 4.36, 24.89], [-0.12, 8.8, 42.62], [-2.28, 5.75, 42.63], [-1.67, 3.04, 42.85], [1.42, 5.42, 42.85], [-0.36, 5.76, 42.8], [0.12, 2.71, 42.81], [-0.75, 1.47, 42.8], [0.51, 7.0, 42.8], [2.03, 7.27, 41.31], [-0.12, 4.24, 41.31], [0.28, 1.66, 41.25], [-0.53, 6.8, 41.25], [1.87, 4.18, 41.33], [-2.11, 4.28, 41.33], [-2.98, 3.05, 41.33], [2.74, 5.41, 41.33], [-0.12, 8.8, 39.67], [-2.28, 5.76, 39.68], [-1.89, 3.2, 39.73], [1.65, 5.26, 39.73], [-0.23, 5.66, 39.71], [-0.02, 2.81, 39.72], [-0.89, 1.56, 39.71], [0.64, 6.91, 39.72], [2.03, 7.27, 38.17], [-0.12, 4.23, 38.17], [0.23, 1.7, 38.18], [-0.48, 6.77, 38.17], [1.96, 4.11, 38.17], [-2.2, 4.36, 38.17], [-3.05, 3.08, 38.17], [2.81, 5.38, 38.18], [-0.12, 8.8, 36.61], [-2.27, 5.76, 36.61], [-1.92, 3.22, 36.61], [1.68, 5.24, 36.61], [-0.2, 5.63, 36.61], [-0.05, 2.84, 36.61], [-0.9, 1.56, 36.61], [0.65, 6.9, 36.61], [2.03, 7.27, 35.05], [-0.12, 4.23, 35.05], [0.23, 1.7, 35.05], [-0.48, 6.77, 35.05], [1.96, 4.11, 35.05], [-2.2, 4.36, 35.05], [-3.05, 3.08, 35.05], [2.81, 5.38, 35.05], [-0.12, 8.8, 33.49], [-2.27, 5.76, 33.49], [-1.92, 3.22, 33.49], [1.68, 5.24, 33.49], [-0.2, 5.63, 33.49], [-0.05, 2.84, 33.49], [-0.9, 1.56, 33.49], [0.65, 6.9, 33.49], [2.03, 7.27, 31.93], [-0.12, 4.23, 31.93], [0.23, 1.7, 31.93], [-0.48, 6.77, 31.93], [1.96, 4.11, 31.93], [-2.2, 4.36, 31.93], [-3.05, 3.08, 31.93], [2.81, 5.38, 31.93], [-0.19, 8.78, 30.48], [-2.24, 5.8, 30.41], [-1.9, 3.26, 30.36], [1.63, 5.24, 30.4], [-0.21, 5.7, 30.3], [-0.01, 2.81, 30.33], [-0.88, 1.56, 30.34], [0.64, 6.96, 30.4], [1.96, 7.32, 29.04], [-0.16, 4.15, 28.84], [0.34, 1.67, 28.78], [-0.46, 6.91, 28.73], [1.81, 4.2, 28.71], [-2.04, 4.45, 28.81], [-2.77, 3.13, 28.63], [2.68, 5.44, 28.83], [-4.45, 11.68, 27.58], [-6.52, 8.91, 27.15], [-1.74, 2.37, 26.77], [1.53, 5.55, 27.28], [-0.2, 6.25, 26.86], [0.15, 2.41, 27.09], [-0.36, 1.08, 26.58], [0.8, 7.3, 27.31], [-4.43, 11.84, 42.62], [-6.58, 8.8, 42.63], [-5.97, 6.09, 42.85], [-2.88, 8.46, 42.85], [-4.67, 8.8, 42.8], [-4.18, 5.75, 42.81], [-5.05, 4.51, 42.8], [-3.79, 10.04, 42.8], [-2.27, 10.32, 41.31], [-4.43, 7.28, 41.31], [-4.02, 4.71, 41.25], [-4.83, 9.85, 41.25], [-2.43, 7.22, 41.33], [-6.42, 7.33, 41.33], [-7.29, 6.09, 41.33], [-1.56, 8.46, 41.33], [-4.43, 11.84, 39.67], [-6.58, 8.8, 39.68], [-6.2, 6.24, 39.73], [-2.66, 8.31, 39.73], [-4.53, 8.7, 39.71], [-4.32, 5.85, 39.72], [-5.19, 4.6, 39.71], [-3.66, 9.95, 39.72], [-2.27, 10.32, 38.17], [-4.42, 7.28, 38.17], [-4.07, 4.74, 38.18], [-4.78, 9.81, 38.17], [-2.35, 7.15, 38.17], [-6.5, 7.4, 38.17], [-7.35, 6.13, 38.17], [-1.5, 8.42, 38.18], [-4.42, 11.84, 36.61], [-6.58, 8.8, 36.61], [-6.22, 6.26, 36.61], [-2.63, 8.29, 36.61], [-4.5, 8.67, 36.61], [-4.35, 5.88, 36.61], [-5.2, 4.61, 36.61], [-3.65, 9.94, 36.61], [-2.27, 10.32, 35.05], [-4.42, 7.28, 35.05], [-4.07, 4.74, 35.05], [-4.78, 9.81, 35.05], [-2.35, 7.15, 35.05], [-6.5, 7.4, 35.05], [-7.35, 6.13, 35.05], [-1.5, 8.42, 35.05], [-4.42, 11.84, 33.49], [-6.58, 8.8, 33.49], [-6.22, 6.26, 33.49], [-2.63, 8.29, 33.49], [-4.5, 8.67, 33.49], [-4.35, 5.88, 33.49], [-5.2, 4.61, 33.49], [-3.65, 9.94, 33.49], [-2.27, 10.32, 31.93], [-4.42, 7.28, 31.93], [-4.07, 4.74, 31.93], [-4.78, 9.81, 31.93], [-2.35, 7.15, 31.93], [-6.5, 7.4, 31.93], [-7.35, 6.13, 31.93], [-1.5, 8.42, 31.93], [-4.39, 11.84, 30.44], [-6.59, 8.72, 30.42], [-6.16, 6.25, 30.38], [-2.66, 8.29, 30.34], [-4.53, 8.68, 30.4], [-4.31, 5.86, 30.38], [-5.17, 4.6, 30.42], [-3.66, 9.93, 30.44], [-2.33, 10.3, 28.9], [-4.38, 7.32, 28.65], [-3.91, 4.66, 29.0], [-4.95, 9.78, 28.94], [-2.34, 7.27, 28.71], [-6.43, 7.32, 28.79], [-7.34, 6.1, 28.86], [-1.47, 8.52, 28.76], [0.03, 9.05, 27.36], [-2.27, 5.77, 27.39], [-6.16, 6.1, 27.3], [-2.76, 8.6, 27.06], [-4.59, 8.74, 27.35], [-4.27, 5.99, 27.04], [-4.94, 4.73, 27.51], [-3.79, 10.0, 27.57]], "relaxed_positions_A": [[-4.31, 5.62, 8.27], [-2.15, 10.49, 7.55], [-2.15, 9.14, 9.81], [-4.31, 7.61, 9.91], [-4.3, 12.16, 12.06], [-2.15, 10.63, 12.01], [-2.15, 9.13, 14.18], [-4.3, 7.61, 14.18], [-4.3, 6.09, 16.33], [-2.15, 10.65, 16.33], [-2.15, 9.13, 18.48], [-4.3, 7.61, 18.48], [-4.31, 6.12, 20.68], [-6.45, 4.57, 20.59], [-2.2, 9.13, 22.68], [-4.29, 7.53, 22.92], [-4.34, 5.75, 24.97], [-2.28, 10.56, 24.84], [-4.31, 11.7, 8.27], [2.15, 4.4, 7.55], [2.15, 3.06, 9.81], [-0.0, 1.53, 9.91], [0.0, 6.07, 12.06], [2.15, 4.55, 12.01], [-6.45, 9.13, 14.18], [0.0, 1.52, 14.18], [0.0, 0.0, 16.33], [2.15, 4.56, 16.33], [2.15, 3.04, 18.48], [0.0, 1.52, 18.48], [-8.58, 6.09, 20.63], [2.18, 4.59, 20.62], [-6.34, 9.16, 22.76], [0.05, 1.64, 22.69], [0.04, 0.16, 24.79], [2.28, 4.6, 24.91], [-0.01, 5.62, 8.27], [-2.15, 4.4, 7.55], [-2.15, 3.06, 9.81], [-0.0, 7.61, 9.91], [-4.3, 6.07, 12.06], [-2.15, 4.55, 12.01], [-2.15, 3.04, 14.18], [0.0, 7.61, 14.18], [0.0, 6.09, 16.33], [-2.15, 4.56, 16.33], [-2.15, 3.04, 18.48], [0.0, 7.61, 18.48], [0.0, 6.09, 20.67], [-2.17, 4.59, 20.6], [-2.19, 3.0, 22.67], [-0.04, 7.59, 22.85], [-0.01, 5.86, 24.87], [-2.15, 4.34, 24.92], [-0.13, 8.8, 42.68], [-2.28, 5.76, 42.68], [-1.67, 3.04, 42.91], [1.42, 5.42, 42.91], [-0.37, 5.76, 42.85], [0.12, 2.71, 42.87], [-0.76, 1.47, 42.86], [0.51, 7.0, 42.86], [2.03, 7.28, 41.37], [-0.13, 4.24, 41.37], [0.28, 1.66, 41.31], [-0.53, 6.8, 41.3], [1.86, 4.18, 41.39], [-2.12, 4.28, 41.39], [-2.99, 3.05, 41.39], [2.74, 5.42, 41.39], [-0.13, 8.8, 39.73], [-2.28, 5.76, 39.74], [-1.9, 3.2, 39.79], [1.64, 5.26, 39.79], [-0.23, 5.66, 39.77], [-0.02, 2.81, 39.77], [-0.89, 1.56, 39.77], [0.64, 6.91, 39.77], [2.03, 7.27, 38.23], [-0.13, 4.23, 38.23], [0.23, 1.7, 38.23], [-0.48, 6.77, 38.23], [1.95, 4.11, 38.23], [-2.21, 4.36, 38.23], [-3.06, 3.08, 38.23], [2.8, 5.38, 38.23], [-0.12, 8.8, 36.67], [-2.28, 5.76, 36.67], [-1.93, 3.22, 36.67], [1.67, 5.25, 36.67], [-0.2, 5.63, 36.67], [-0.05, 2.84, 36.67], [-0.9, 1.56, 36.67], [0.65, 6.9, 36.67], [2.03, 7.27, 35.11], [-0.13, 4.23, 35.11], [0.23, 1.7, 35.11], [-0.48, 6.77, 35.11], [1.95, 4.11, 35.11], [-2.21, 4.36, 35.11], [-3.06, 3.08, 35.11], [2.8, 5.38, 35.11], [-0.12, 8.8, 33.55], [-2.28, 5.76, 33.55], [-1.93, 3.22, 33.55], [1.67, 5.25, 33.55], [-0.2, 5.63, 33.55], [-0.05, 2.84, 33.55], [-0.9, 1.56, 33.55], [0.65, 6.9, 33.55], [2.03, 7.27, 31.99], [-0.13, 4.23, 31.99], [0.23, 1.7, 31.99], [-0.48, 6.77, 31.99], [1.95, 4.11, 31.98], [-2.21, 4.36, 31.99], [-3.06, 3.08, 31.99], [2.8, 5.38, 31.99], [-0.19, 8.78, 30.48], [-2.24, 5.81, 30.42], [-1.89, 3.26, 30.41], [1.62, 5.23, 30.43], [-0.22, 5.7, 30.35], [-0.02, 2.8, 30.37], [-0.89, 1.55, 30.39], [0.64, 6.95, 30.45], [1.95, 7.32, 29.06], [-0.19, 4.1, 28.79], [0.33, 1.64, 28.8], [-0.47, 6.89, 28.75], [1.81, 4.19, 28.75], [-2.07, 4.46, 28.87], [-2.8, 3.15, 28.72], [2.69, 5.43, 28.87], [-4.46, 11.65, 27.58], [-6.52, 8.9, 27.18], [-1.73, 2.29, 26.69], [1.53, 5.54, 27.31], [-0.19, 6.26, 26.87], [0.12, 2.43, 27.13], [-0.31, 1.07, 26.6], [0.82, 7.29, 27.35], [-4.43, 11.84, 42.68], [-6.58, 8.8, 42.68], [-5.98, 6.09, 42.91], [-2.88, 8.46, 42.91], [-4.67, 8.8, 42.85], [-4.18, 5.75, 42.87], [-5.06, 4.51, 42.86], [-3.79, 10.04, 42.86], [-2.28, 10.32, 41.37], [-4.43, 7.28, 41.37], [-4.02, 4.71, 41.31], [-4.84, 9.85, 41.3], [-2.44, 7.22, 41.39], [-6.42, 7.33, 41.39], [-7.29, 6.09, 41.39], [-1.57, 8.46, 41.39], [-4.43, 11.84, 39.73], [-6.58, 8.8, 39.74], [-6.2, 6.25, 39.79], [-2.66, 8.31, 39.79], [-4.54, 8.7, 39.77], [-4.32, 5.85, 39.77], [-5.19, 4.6, 39.77], [-3.66, 9.95, 39.77], [-2.28, 10.32, 38.23], [-4.43, 7.28, 38.23], [-4.08, 4.74, 38.23], [-4.78, 9.81, 38.23], [-2.35, 7.15, 38.23], [-6.51, 7.4, 38.23], [-7.36, 6.13, 38.23], [-1.5, 8.42, 38.23], [-4.43, 11.84, 36.67], [-6.58, 8.8, 36.67], [-6.23, 6.27, 36.67], [-2.63, 8.29, 36.67], [-4.5, 8.67, 36.67], [-4.36, 5.88, 36.67], [-5.21, 4.61, 36.67], [-3.65, 9.95, 36.67], [-2.28, 10.32, 35.11], [-4.43, 7.28, 35.11], [-4.08, 4.74, 35.11], [-4.78, 9.81, 35.11], [-2.35, 7.15, 35.11], [-6.51, 7.4, 35.11], [-7.36, 6.13, 35.11], [-1.5, 8.42, 35.11], [-4.43, 11.84, 33.55], [-6.58, 8.8, 33.55], [-6.23, 6.27, 33.55], [-2.63, 8.29, 33.55], [-4.5, 8.67, 33.55], [-4.36, 5.88, 33.55], [-5.21, 4.61, 33.55], [-3.65, 9.95, 33.55], [-2.28, 10.32, 31.99], [-4.43, 7.28, 31.99], [-4.08, 4.74, 31.99], [-4.78, 9.81, 31.99], [-2.35, 7.15, 31.98], [-6.51, 7.4, 31.99], [-7.36, 6.13, 31.99], [-1.5, 8.42, 31.99], [-4.4, 11.83, 30.46], [-6.59, 8.72, 30.43], [-6.17, 6.25, 30.41], [-2.66, 8.29, 30.37], [-4.53, 8.68, 30.47], [-4.32, 5.86, 30.44], [-5.17, 4.6, 30.48], [-3.66, 9.93, 30.5], [-2.31, 10.3, 28.9], [-4.38, 7.3, 28.66], [-3.94, 4.68, 29.03], [-4.93, 9.77, 28.98], [-2.34, 7.25, 28.77], [-6.44, 7.3, 28.82], [-7.35, 6.08, 28.89], [-1.47, 8.5, 28.79], [0.05, 9.05, 27.37], [-2.29, 5.76, 27.4], [-6.19, 6.09, 27.29], [-2.75, 8.61, 27.05], [-4.59, 8.73, 27.4], [-4.3, 5.99, 27.06], [-4.96, 4.73, 27.55], [-3.78, 9.98, 27.61]], "largest_force_eV_per_A": 0.025}, "run_times": ["structure search with the learned potential PET-MAD and D3 (230 atoms): 460 s on 16 vCPUs (AMD EPYC).", "r²SCAN+rVV10 potentials and edges of a bulk crystal in our DFT code, 2 runs (2 to 8 atoms): 4 s each on 16 vCPUs (AMD EPYC).", "HSE06 band edges of a bulk crystal in our DFT code, 2 runs (2 to 8 atoms): 3 to 26 s each on 16 vCPUs (AMD EPYC, Intel Xeon).", "r²SCAN+rVV10 relaxation of a slab in our DFT code, 3 runs (54 to 230 atoms): 24 to 560 s each on 16 vCPUs (AMD EPYC).", "r²SCAN+rVV10 single point of a slab in our DFT code, 3 runs (54 to 230 atoms): 40 to 207 s each on 16 vCPUs (AMD EPYC)."]}